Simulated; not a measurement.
{"series": "Single impacts of Ar at 25 eV on AlN(0001), with NH₂ on three in four of the top Al atoms and NH₃ on the rest, along the normal", "what_changes": "the aim", "about": "These values are gathered from the members' own records, and the series may have further members that aren't given here. A pair of members is compared in the methods that have both. The methods disagree on it if two put it in opposite orders, each by more than any stated margin, and it's otherwise too close to tell if one is within that margin. Signs are counted likewise. A percentage is null where the mean size is within the margin. Agreement between methods doesn't show that they're right.", "quantities": [{"quantity": "the share of its energy that the projectile takes away, in %", "methods_and_checks": ["Each value is from one trajectory of a neutral atom into a slab at rest, by Born–Oppenheimer dynamics in VASP in the functional that is named. It hasn't been checked against measurements. The periodic cells are small, which can change what leaves and the damage. Such cells were tested against much larger ones with Ar, on a learned potential. Where either cell lost an atom off its top, both lost as many in about 70%. The counts of broken bonds differed by 28% of their mean. Bonds are judged by distance."], "members": [{"member": "a point 0.1 Å from the highest Al atom", "note": "In r²SCAN: The Ar is reflected, and keeps 3.02 eV (12.1% of its energy). Nothing else leaves within 277 fs. No bond is left broken or new. Its own record lists a doubt.", "r²SCAN": 12.1}, {"member": "point 1 of an evenly scattered sequence", "note": "In r²SCAN: The Ar is reflected, and keeps 2.61 eV (10.5% of its energy). Nothing else leaves within 298 fs. No bond is left broken or new. Its own record lists a doubt.", "r²SCAN": 10.5}]}, {"quantity": "the projectile's greatest depth beneath the host's highest atom, in Å", "methods_and_checks": ["Each value is from one trajectory of a neutral atom into a slab at rest, by Born–Oppenheimer dynamics in VASP in the functional that is named. It hasn't been checked against measurements."], "members": [{"member": "a point 0.1 Å from the highest Al atom", "note": "Its own record lists a doubt.", "r²SCAN": -0.23}, {"member": "point 1 of an evenly scattered sequence", "note": "Its own record lists a doubt.", "r²SCAN": -0.75}]}, {"quantity": "the greatest kinetic energy of any of the slab's atoms, in eV", "methods_and_checks": ["Each value is from one trajectory of a neutral atom into a slab at rest, by Born–Oppenheimer dynamics in VASP in the functional that is named. It hasn't been checked against measurements."], "members": [{"member": "a point 0.1 Å from the highest Al atom", "note": "Its own record lists a doubt.", "r²SCAN": 9.06}, {"member": "point 1 of an evenly scattered sequence", "note": "Its own record lists a doubt.", "r²SCAN": 11.03}]}, {"quantity": "the potential energy at the step with the greatest force on the projectile, in eV", "methods_and_checks": ["Single points in VASP on structures from one r²SCAN trajectory for each member, counted from the slab at rest and the projectile far away. All the methods share those structures, and what an impact leaves is partly chance, so their agreement doesn't make a jump between members a trend. No such energy has been checked against a measurement."], "members": [{"member": "a point 0.1 Å from the highest Al atom", "note": "Its own record lists a doubt.", "r²SCAN": 8.46, "r²SCAN+rVV10": 8.32, "PBEsol": 7.93, "RPBE": 8.81}, {"member": "point 1 of an evenly scattered sequence", "note": "Its own record lists a doubt.", "r²SCAN": 9.2, "r²SCAN+rVV10": 9.05, "PBEsol": 8.67, "RPBE": 9.56}], "agreement": {"margin": 0.2, "all methods": {"on_each_member's_sign": {"agree": 2, "disagree": 0}, "on_each_pair's_order": {"agree": 1, "disagree": 0}}, "r²SCAN+rVV10 against r²SCAN": {"on_each_member's_sign": {"agree": 2, "disagree": 0}, "on_each_pair's_order": {"agree": 1, "disagree": 0}, "mean_difference": -0.145, "mean_absolute_difference_as_percent_of_the_mean_size": 1.6, "mean_absolute_difference_in_changes_between_members_as_percent_of_their_mean_size": 1.4}, "PBEsol against r²SCAN": {"on_each_member's_sign": {"agree": 2, "disagree": 0}, "on_each_pair's_order": {"agree": 1, "disagree": 0}, "mean_difference": -0.53, "mean_absolute_difference_as_percent_of_the_mean_size": 6.0, "mean_absolute_difference_in_changes_between_members_as_percent_of_their_mean_size": 0.0}, "RPBE against r²SCAN": {"on_each_member's_sign": {"agree": 2, "disagree": 0}, "on_each_pair's_order": {"agree": 1, "disagree": 0}, "mean_difference": 0.355, "mean_absolute_difference_as_percent_of_the_mean_size": 4.0, "mean_absolute_difference_in_changes_between_members_as_percent_of_their_mean_size": 1.4}}}]}